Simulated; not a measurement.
{"material": "Immm Na₂PtO₂(001) on Im-3 IrSb₃(110)", "family": "junctions of semiconductors and insulators", "design": {"substrate": "IrSb3", "film": "Na2PtO2", "fit": 1}, "method": "One abrupt interface between two stoichiometric slabs in vacuum, at 0 K, with the film strained to the substrate. Indices are on the axes of each space group's standard setting. Each crystal was relaxed beforehand in r²SCAN+rVV10 in VASP. The learned potential PET-MAD ranked its faces and endings, and with D3 chose the arrangement, and but for magnetic metals and some other magnets set the film's thinning and inner displacements and each slab's far face, which DFT holds as they are. r²SCAN+rVV10 in our DFT code (PAW, 480 eV, dipole correction) relaxed up to 6 Å on each side of the interface, and the same atoms of each slab alone, for up to three pairs of endings. The values are those of the pair with the highest work of separation less the cost of its two cuts, which is the potential's less what the bare slabs gain in DFT. A further search with PET-MAD and D3 then tried IrSb₃(110) with further neutral cuts. Its best pair of endings was relaxed in the same way, with its next if that was within 0.5 J/m², unless the potential put them over 1.5 J/m² behind the first search's best. They're ranked against single points of the first search's leading pair on that build, whose relaxed bare film they use where they share it. In that ranking the cuts' costs are from the bare slabs' DFT energies. Any lead of under 0.4 J/m² then counts as a tie, as does one against a further pair that rests on the cost of a slab whose two faces are unlike. Band edges are those of the unstrained bulk crystals in HSE06, plus any spin–orbit shift, lined up by the atoms' potentials in each slab's middle, and followed to the interface along any field there. The spin–orbit shifts of Na₂PtO₂ are HSE06's own, on that build. They're how far the whole zone's edges move, against the mean potential, when the coupling is turned on. The spin–orbit shifts of IrSb₃ are from r²SCAN in VASP.", "check_against_measurements": {"summary": "The valence offsets were compared with published measurements on 103 pairs, whatever face was measured, and the conduction offsets on 40, many of them derived from measured gaps. They were 0.91 and 0.93 eV off (root mean square). Half of the valence offsets were within 0.38 eV, but 19 missed by over 1 eV, and the worst by 3.9 eV. Sorted afterwards, those with a face that is said to be made neutral by a partly filled plane, or with a warning of a field, did no better than predicting no change, and those with a gap of over 6 eV were about 1.2 eV off. The work and the dipole are unchecked. About a fifth of the library was added after this comparison: most of its magnets, ordered alloys and semimetals, every crystal of over 24 atoms, and those with Pr, Nd or a noble gas.", "properties": {"valence offset": {"bar": "missed, with a mean error in a change of 0.92 eV, against a bar of 0.35 and 1.76 for predicting no change", "least_change_taken_as_resolved": "0.95 eV"}, "conduction offset": {"bar": "missed, with a mean error in a change of 0.70 eV, against a bar of 0.35 and 1.42 for predicting no change", "least_change_taken_as_resolved": "0.95 eV"}}}, "known_limit": "Our DFT code often warns that a k-mesh, which is shifted off Γ, lacks the crystal's symmetry. For 107 bulk crystals with that warning, the HSE06 gaps were within 0.1 eV of VASP's. Its effect on the slabs is untested.", "warnings": ["Nothing tests how far the two crystals would react in time, or whether this interface could be grown. Other faces, endings or oxygen contents can give very different values."], "caution": "Some of these results are doubtful; see the notes after them.", "substrate": {"formula": "IrSb3", "space_group": "Im-3", "lattice_lengths_A": [9.291, 9.291, 9.291], "face": "(110)", "cells_in_the_ending": 1, "outer_planes_before_relaxing": "Sb₃, Ir₂ at 1.2 Å, Sb₃ at 2.3 Å", "on_the_relaxed_bare_face": "each element's outermost atom lies at a depth of 0.0 Å for Sb and 1.3 Å for Ir", "hse06_gap_eV": 0.7, "r2scan_rvv10_gap_without_spin_orbit_coupling_eV": 0.43, "spin_orbit_coupling_included": true, "bare_ionisation_energy_eV": 4.64, "bare_electron_affinity_eV": 3.95}, "film": {"formula": "Na2PtO2", "space_group": "Immm", "lattice_lengths_A": [3.136, 4.539, 9.351], "face": "(001)", "cells_in_the_ending": 1, "outer_planes_before_relaxing": "Na, O at 0.3 Å, Pt at 1.6 Å, O at 3.0 Å", "on_the_relaxed_bare_face": "each element's outermost atom lies at a depth of 0.0 Å for Na, 0.1 Å for O and 1.4 Å for Pt", "note": "The lattice lengths are the unstrained crystal's, and the bare levels the strained film's.", "hse06_gap_eV": 3.02, "r2scan_rvv10_gap_without_spin_orbit_coupling_eV": 1.98, "spin_orbit_coupling_included": true, "bare_ionisation_energy_eV": 3.75, "bare_electron_affinity_eV": 0.73}, "fit": "4 cells of Na₂PtO₂(001) on 1 of IrSb₃(110), with [2-10] along [1-1-1], in 61.0 Å² and 144 atoms; the film is strained by +4.7% and +2.4% in the plane and −2.5% along its normal", "values": {"valence_offset_eV": -1.1, "conduction_offset_eV": 1.23, "work_of_separation_J_per_m2": null, "shortest_distance_across_A": 2.19, "interface_dipole_eV": null, "alignment": "straddling (type I), with the lower conduction edge in IrSb₃ and the higher valence edge in IrSb₃"}, "standard_errors": {"work_of_separation_J_per_m2": null, "valence_offset_eV": 0.11, "conduction_offset_eV": 0.11, "interface_dipole_eV": null, "shortest_distance_across_A": 0.38}, "definitions": {"valence_offset_eV": "The film's valence edge less the substrate's.", "conduction_offset_eV": "The film's conduction edge less the substrate's.", "work_of_separation_J_per_m2": "The energy to part the interface into two relaxed slabs, with the film still strained.", "shortest_distance_across_A": "The shortest distance between an atom of the substrate and one of the film.", "interface_dipole_eV": "How far joining raises the film's levels against the substrate's, from where a common vacuum level puts them.", "standard_errors": "Rough allowances for tied endings, a field in a slab, charge in r²SCAN's bands or a semimetal's gap on the k-mesh. They aren't statistical, and leave out the method's own error."}, "search": ["IrSb₃ ends, before relaxing and in one cell of its face, in Sb₃, Ir₂ at 1.2 Å, Sb₃ at 2.3 Å", "Na₂PtO₂ ends, before relaxing and in one cell of its face, in Na, O at 0.3 Å, Pt at 1.6 Å, O at 3.0 Å"], "other_endings": null, "bonding": "shortest distance across 2.19 Å (O–Sb, the film's atom first); contacts within 1.17 times their covalent radii and 0.7 Å of both atoms' shortest: O–Sb 1.6 per nm² at 2.19 Å, Na–Sb 6.6 per nm² at 2.91–3.03 Å, Na–Ir 3.3 per nm² at 3.55–3.58 Å", "structure": {"cell_A": [[8.046, 0.0, 0.0], [-2.682, 7.586, 0.0], [0.0, 0.0, 57.6]], "symbols": "Sb Sb Sb Ir Ir Sb Sb Sb Sb Sb Sb Ir Ir Sb Sb Sb Sb Sb Sb Ir Ir Sb Sb Sb Sb Sb Sb Ir Ir Sb Sb Sb Sb Sb Sb Ir Ir Sb Sb Sb Sb Sb Sb Ir Ir Sb Sb Sb Sb Sb Sb Ir Ir Sb Sb Sb Sb Sb Sb Ir Ir Sb Sb Sb Na O Pt O Na Na O Pt O Na Na O Pt O Na Na O Pt O Na Na O Pt O Na Na O Pt O Na Na O Pt O Na Na O Pt O Na Na O Pt O Na Na O Pt O Na Na O Pt O Na Na O Pt O Na Na O Pt O Na Na O Pt O Na Na O Pt O Na Na O Pt O Na", "substrate_atoms": 64, "positions_from_the_learned_potential_A": [[5.4, 0.09, 6.87], [7.07, 2.47, 6.87], [-1.7, 6.89, 7.91], [4.04, 5.74, 8.08], [1.29, 1.86, 8.08], [1.96, 4.3, 8.22], [5.37, 3.64, 8.93], [3.73, 1.31, 8.92], [0.08, 5.63, 9.93], [0.0, 1.79, 10.23], [3.67, 6.99, 10.23], [-1.34, 3.8, 11.21], [1.33, 7.58, 11.21], [5.33, 5.79, 12.22], [1.68, 0.64, 12.22], [5.33, 1.92, 12.44], [0.04, 3.92, 13.44], [1.68, 6.24, 13.44], [3.68, 3.09, 14.45], [1.34, 1.9, 14.5], [4.02, 5.69, 14.5], [7.05, 0.71, 14.54], [-0.04, 7.46, 15.55], [-1.68, 5.14, 15.55], [5.4, 1.87, 16.56], [2.72, 5.59, 16.77], [1.0, 3.16, 16.77], [4.02, -0.0, 17.78], [6.7, 3.79, 17.78], [2.64, 2.0, 18.79], [4.36, 4.43, 18.79], [-0.04, 5.72, 19.0], [5.4, 0.13, 20.01], [7.05, 2.45, 20.01], [-1.68, 6.88, 21.02], [4.02, 5.69, 21.06], [1.34, 1.9, 21.06], [1.68, 4.5, 21.11], [5.33, 3.67, 22.12], [3.68, 1.34, 22.12], [0.04, 5.66, 23.12], [0.04, 1.8, 23.34], [3.68, 6.95, 23.34], [-1.34, 3.79, 24.35], [4.02, -0.0, 24.35], [5.33, 5.79, 25.36], [1.68, 0.64, 25.36], [5.33, 1.92, 25.57], [0.04, 3.92, 26.58], [1.68, 6.24, 26.58], [3.7, 3.07, 27.62], [1.33, 1.9, 27.63], [4.01, 5.69, 27.63], [7.03, 0.72, 27.7], [-0.04, 7.47, 28.66], [-1.69, 5.14, 28.66], [5.42, 1.86, 29.79], [2.72, 5.58, 29.92], [1.01, 3.17, 29.92], [1.24, 7.57, 30.87], [-1.36, 3.9, 30.87], [2.71, 2.05, 31.88], [4.34, 4.34, 31.88], [-0.08, 5.75, 32.08], [5.86, 1.5, 50.73], [4.53, 5.29, 50.57], [3.18, 6.22, 49.33], [4.51, 5.26, 48.04], [3.16, 3.36, 47.63], [3.17, 6.21, 46.34], [7.19, 0.52, 45.97], [-2.2, 7.16, 44.7], [7.19, 0.52, 43.42], [3.16, 6.21, 43.09], [5.85, 1.47, 41.74], [4.51, 5.26, 41.42], [3.17, 6.21, 40.14], [1.83, 7.16, 38.87], [3.15, 3.39, 38.52], [3.18, 6.21, 37.13], [7.25, 0.5, 36.79], [3.18, 3.41, 35.58], [1.91, 4.4, 34.31], [3.11, 6.48, 33.66], [-2.18, 7.19, 50.73], [-0.83, 3.39, 50.57], [5.86, 4.32, 49.33], [-0.86, 3.36, 48.04], [5.85, 1.47, 47.63], [5.85, 4.31, 46.34], [-0.86, 6.21, 45.97], [0.48, 5.26, 44.7], [-0.86, 6.21, 43.42], [5.85, 4.31, 43.09], [-2.2, 7.16, 41.74], [-0.86, 3.36, 41.42], [5.85, 4.31, 40.14], [4.51, 5.27, 38.87], [5.86, 1.47, 38.51], [5.84, 4.31, 37.25], [-0.88, 6.22, 36.74], [5.87, 1.51, 35.58], [4.56, 2.49, 34.38], [5.88, 4.38, 34.34], [3.18, 3.4, 50.73], [1.85, 7.18, 50.57], [3.18, 0.53, 49.33], [1.83, 7.15, 48.04], [0.48, 5.26, 47.63], [3.17, 0.52, 46.34], [4.51, 2.41, 45.97], [5.85, 1.47, 44.7], [4.51, 2.41, 43.42], [3.16, 0.52, 43.09], [3.16, 3.36, 41.74], [1.83, 7.16, 41.42], [3.17, 0.52, 40.14], [1.82, 1.47, 38.87], [0.47, 5.28, 38.49], [3.16, 0.53, 37.25], [4.49, 2.42, 36.88], [0.53, 5.29, 35.5], [-0.77, 6.26, 34.16], [3.21, 0.6, 34.34], [0.5, 5.29, 50.73], [1.85, 1.49, 50.57], [0.49, 2.43, 49.33], [1.83, 1.46, 48.04], [-2.2, 7.16, 47.63], [0.48, 2.41, 46.34], [1.83, 4.31, 45.97], [3.17, 3.36, 44.7], [1.82, 4.31, 43.42], [0.48, 2.41, 43.09], [0.48, 5.26, 41.74], [1.83, 1.47, 41.42], [0.48, 2.42, 40.14], [-0.85, 3.37, 38.87], [-2.19, 7.16, 38.48], [0.5, 2.42, 37.14], [1.79, 4.35, 36.82], [-2.2, 7.22, 35.45], [7.19, 0.65, 34.29], [0.35, 2.55, 33.71]], "relaxed_positions_A": [[5.4, 0.09, 6.87], [7.07, 2.47, 6.87], [-1.7, 6.89, 7.91], [4.04, 5.74, 8.08], [1.29, 1.86, 8.08], [1.96, 4.3, 8.22], [5.37, 3.64, 8.93], [3.73, 1.31, 8.92], [0.08, 5.63, 9.93], [0.0, 1.79, 10.23], [3.67, 6.99, 10.23], [-1.34, 3.8, 11.21], [1.33, 7.58, 11.21], [5.33, 5.79, 12.22], [1.68, 0.64, 12.22], [5.33, 1.92, 12.44], [0.04, 3.92, 13.44], [1.68, 6.24, 13.44], [3.68, 3.09, 14.45], [1.34, 1.9, 14.5], [4.02, 5.69, 14.5], [7.05, 0.71, 14.54], [-0.04, 7.46, 15.55], [-1.68, 5.14, 15.55], [5.4, 1.87, 16.56], [2.72, 5.59, 16.77], [1.0, 3.16, 16.77], [4.02, 0.0, 17.78], [6.7, 3.79, 17.78], [2.64, 2.0, 18.79], [4.36, 4.43, 18.79], [-0.04, 5.72, 19.0], [5.4, 0.13, 20.01], [7.05, 2.45, 20.01], [-1.68, 6.88, 21.02], [4.02, 5.69, 21.06], [1.34, 1.9, 21.06], [1.68, 4.5, 21.11], [5.33, 3.67, 22.12], [3.68, 1.34, 22.12], [0.04, 5.66, 23.12], [0.04, 1.8, 23.34], [3.68, 6.95, 23.34], [-1.34, 3.79, 24.35], [4.02, 0.0, 24.35], [5.33, 5.79, 25.36], [1.68, 0.64, 25.36], [5.33, 1.92, 25.57], [0.04, 3.92, 26.58], [1.68, 6.24, 26.58], [3.69, 3.08, 27.62], [1.33, 1.9, 27.63], [4.01, 5.7, 27.63], [7.02, 0.72, 27.7], [-0.04, 7.47, 28.67], [-1.69, 5.14, 28.67], [5.41, 1.87, 29.8], [2.7, 5.59, 29.92], [0.99, 3.18, 29.91], [1.23, 7.57, 30.89], [-1.36, 3.91, 30.89], [2.7, 2.05, 31.92], [4.33, 4.36, 31.92], [-0.15, 5.8, 32.09], [5.87, 1.5, 50.76], [4.54, 5.29, 50.6], [3.18, 6.22, 49.35], [4.51, 5.26, 48.07], [3.17, 3.36, 47.65], [3.17, 6.21, 46.36], [7.2, 0.52, 46.0], [-2.19, 7.16, 44.72], [7.2, 0.52, 43.44], [3.17, 6.21, 43.11], [5.85, 1.47, 41.77], [4.51, 5.26, 41.44], [3.17, 6.21, 40.16], [1.84, 7.15, 38.89], [3.15, 3.38, 38.55], [3.19, 6.21, 37.15], [7.27, 0.48, 36.84], [3.2, 3.4, 35.62], [1.92, 4.38, 34.34], [3.12, 6.48, 33.7], [-2.17, 7.19, 50.76], [-0.83, 3.39, 50.6], [5.87, 4.32, 49.35], [-0.85, 3.36, 48.07], [5.85, 1.47, 47.65], [5.86, 4.31, 46.36], [-0.85, 6.21, 46.0], [0.49, 5.26, 44.72], [-0.85, 6.21, 43.44], [5.85, 4.31, 43.11], [-2.19, 7.16, 41.77], [-0.85, 3.36, 41.44], [5.86, 4.31, 40.16], [4.51, 5.27, 38.89], [5.88, 1.45, 38.55], [5.84, 4.3, 37.27], [-0.87, 6.2, 36.75], [5.88, 1.5, 35.63], [4.57, 2.47, 34.43], [5.88, 4.37, 34.39], [3.19, 3.4, 50.76], [1.86, 7.18, 50.6], [3.18, 0.53, 49.35], [1.83, 7.15, 48.07], [0.49, 5.26, 47.65], [3.17, 0.52, 46.36], [4.51, 2.41, 46.0], [5.86, 1.47, 44.72], [4.51, 2.41, 43.44], [3.17, 0.52, 43.11], [3.17, 3.36, 41.77], [1.83, 7.16, 41.44], [3.17, 0.52, 40.16], [1.83, 1.47, 38.89], [0.47, 5.28, 38.51], [3.17, 0.52, 37.27], [4.5, 2.41, 36.93], [0.55, 5.27, 35.51], [-0.77, 6.25, 34.14], [3.21, 0.6, 34.38], [0.51, 5.29, 50.76], [1.86, 1.5, 50.6], [0.5, 2.43, 49.35], [1.83, 1.47, 48.07], [-2.19, 7.16, 47.65], [0.49, 2.41, 46.36], [1.83, 4.31, 46.0], [3.17, 3.36, 44.72], [1.83, 4.31, 43.44], [0.49, 2.42, 43.11], [0.49, 5.26, 41.77], [1.83, 1.47, 41.44], [0.49, 2.42, 40.16], [-0.84, 3.37, 38.89], [-2.17, 7.14, 38.51], [0.5, 2.42, 37.15], [1.78, 4.36, 36.85], [-2.2, 7.22, 35.48], [7.2, 0.64, 34.33], [0.33, 2.53, 33.73]], "largest_force_eV_per_A": 0.018}, "notes_on_the_results": {"warnings": ["The joined cell has next to no gap in r²SCAN, so the offsets depend on how the states there are filled.", "Another arrangement ties with the reported one, so its values could have come first.", "The comparison with measurements was made on an earlier build than this pair's runs, and wasn't repeated on theirs.", "The comparison with measurements had no search of the whole zone, and took every spin–orbit shift from r²SCAN, so it doesn't test how the edges of Na₂PtO₂ are found here."], "why_null": "Values of work_of_separation_J_per_m2, other_endings and interface_dipole_eV that aren't known to be sound are left out."}, "run_times": ["structure search with the learned potential PET-MAD and D3 (144 atoms): 220 s on 16 vCPUs (AMD EPYC).", "r²SCAN+rVV10 potentials and edges of a bulk crystal in our DFT code, 2 runs (5 to 16 atoms): 5 to 8 s each on 16 vCPUs (AMD EPYC).", "HSE06 band edges of a bulk crystal in our DFT code, 2 runs (5 to 16 atoms): 7 to 13 s each on 16 vCPUs (AMD EPYC).", "r²SCAN+rVV10 relaxation of a slab in our DFT code, 3 runs (64 to 144 atoms): 38 to 942 s each on 16 vCPUs (AMD EPYC, Intel Xeon).", "r²SCAN+rVV10 single point of a slab in our DFT code, 3 runs (64 to 144 atoms): 113 to 1,116 s each on 16 vCPUs (AMD EPYC, Intel Xeon).", "structure search with the learned potential PET-MAD and D3 (144 atoms): 218 s on 16 vCPUs (Intel Xeon).", "r²SCAN+rVV10 single point of a slab in our DFT code, 3 runs (144 atoms): 209 to 831 s each on 32 vCPUs (Intel Xeon).", "r²SCAN+rVV10 single point of a slab in our DFT code, 3 runs (64 atoms): 121 to 245 s each on 16 vCPUs (Intel Xeon).", "r²SCAN+rVV10 single point of a slab in our DFT code (80 atoms): 193 s on 8 vCPUs (Intel Xeon).", "potentials and band edges of a bulk crystal in our DFT code, in r²SCAN+rVV10, 2 runs (5 to 16 atoms): 7 to 9 s each on 16 vCPUs (Intel Xeon).", "r²SCAN+rVV10 relaxation of a slab in our DFT code, 2 runs (144 atoms): 367 to 467 s each on 16 vCPUs (Intel Xeon).", "r²SCAN+rVV10 relaxation of a slab in our DFT code, 2 runs (64 atoms): 171 to 252 s each on 8 vCPUs (Intel Xeon).", "energies of bare slabs, with their faces cut and relaxed, in the learned potential PET-MAD with D3, 2 runs (64 atoms): 25 to 29 s each on 4 vCPUs (AMD EPYC).", "HSE06 band edges of IrSb₃, at listed points and over the zone, in our DFT code (16 atoms): 13 s on 16 vCPUs (AMD EPYC).", "HSE06 band edges of Na₂PtO₂, at listed points and over the zone, in our DFT code (5 atoms): 17 s on 16 vCPUs (AMD EPYC).", "HSE06 band edges of Na₂PtO₂ over the zone, without and with spin–orbit coupling, each started from r²SCAN, in our DFT code (5 atoms): 239 s on 16 vCPUs (Intel Xeon)."]}